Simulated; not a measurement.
{"material": "C2/m In₂Ge₂O₇(010) on I4/mmm Ca₂ZnN₂(001)", "family": "junctions of semiconductors and insulators", "design": {"substrate": "Ca2ZnN2", "film": "In2Ge2O7", "fit": 1}, "method": "One abrupt interface between two stoichiometric slabs in vacuum, at 0 K, with the film strained to the substrate. Indices are on the axes of each space group's standard setting. Each crystal was relaxed beforehand in r²SCAN+rVV10 in VASP. The learned potential PET-MAD ranked its faces and endings, and with D3 chose the arrangement, and but for magnetic metals and some other magnets set the film's thinning and inner displacements and each slab's far face, which DFT holds as they are. r²SCAN+rVV10 in our DFT code (PAW, 480 eV, dipole correction) relaxed up to 6 Å on each side of the interface, and the same atoms of each slab alone, for up to three pairs of endings. The values are those of the pair with the highest work of separation less the cost of its two cuts, which is the potential's less what the bare slabs gain in DFT. Band edges are those of the unstrained bulk crystals in HSE06, plus any spin–orbit shift from r²SCAN in VASP, lined up by the atoms' potentials in each slab's middle, and followed to the interface along any field there.", "check_against_measurements": {"summary": "The valence offsets were compared with published measurements on 103 pairs, whatever face was measured, and the conduction offsets on 40, many of them derived from measured gaps. They were 0.91 and 0.93 eV off (root mean square). Half of the valence offsets were within 0.38 eV, but 19 missed by over 1 eV, and the worst by 3.9 eV. Sorted afterwards, those with a face that is said to be made neutral by a partly filled plane, or with a warning of a field, did no better than predicting no change, and those with a gap of over 6 eV were about 1.2 eV off. The work and the dipole are unchecked. About a fifth of the library was added after this comparison: most of its magnets, ordered alloys and semimetals, every crystal of over 24 atoms, and those with Pr, Nd or a noble gas.", "properties": {"valence offset": {"bar": "missed, with a mean error in a change of 0.92 eV, against a bar of 0.35 and 1.76 for predicting no change", "least_change_taken_as_resolved": "0.95 eV"}, "conduction offset": {"bar": "missed, with a mean error in a change of 0.70 eV, against a bar of 0.35 and 1.42 for predicting no change", "least_change_taken_as_resolved": "0.95 eV"}}}, "known_limit": "Our DFT code often warns that a k-mesh, which is shifted off Γ, lacks the crystal's symmetry. For 107 bulk crystals with that warning, the HSE06 gaps were within 0.1 eV of VASP's. Its effect on the slabs is untested.", "warnings": ["Nothing tests how far the two crystals would react in time, or whether this interface could be grown. Other faces, endings or oxygen contents can give very different values."], "caution": "Some of these results are doubtful; see the notes after them.", "substrate": {"formula": "Ca2ZnN2", "space_group": "I4/mmm", "lattice_lengths_A": [3.563, 3.563, 12.53], "face": "(001)", "cells_in_the_ending": 1, "outer_planes_before_relaxing": "CaN, Zn at 2.0 Å", "on_the_relaxed_bare_face": "each element's outermost atom lies at a depth of 0.0 Å for Ca, 0.2 Å for N and 2.0 Å for Zn", "hse06_gap_eV": 1.6, "r2scan_rvv10_gap_without_spin_orbit_coupling_eV": 0.94, "spin_orbit_coupling_included": true, "bare_ionisation_energy_eV": 2.53, "bare_electron_affinity_eV": 0.93}, "film": {"formula": "In2Ge2O7", "space_group": "C2/m", "lattice_lengths_A": [6.693, 8.808, 4.938], "face": "(010)", "cells_in_the_ending": 1, "outer_planes_before_relaxing": "InO₂, Ge₂O₃ at 1.7 Å", "on_the_relaxed_bare_face": "each element's outermost atom lies at a depth of 0.0 Å for O, 0.2 Å for In and 1.5 Å for Ge", "note": "The lattice lengths are the unstrained crystal's, and the bare levels the strained film's.", "hse06_gap_eV": 3.88, "r2scan_rvv10_gap_without_spin_orbit_coupling_eV": 2.72, "spin_orbit_coupling_included": true, "bare_ionisation_energy_eV": 8.24, "bare_electron_affinity_eV": 4.36}, "fit": "2 cells of In₂Ge₂O₇(010) on 5 of Ca₂ZnN₂(001), with [001] along [1-10], in 63.5 Å² and 210 atoms; the film is strained by +2.4% and −4.0% in the plane and +1.3% along its normal", "values": {"valence_offset_eV": -3.48, "conduction_offset_eV": -1.2, "work_of_separation_J_per_m2": 1.63, "shortest_distance_across_A": 2.12, "interface_dipole_eV": 2.23, "alignment": "staggered (type II), with the lower conduction edge in In₂Ge₂O₇ and the higher valence edge in Ca₂ZnN₂"}, "standard_errors": {"valence_offset_eV": 0.2, "conduction_offset_eV": 0.2, "interface_dipole_eV": 0.2}, "definitions": {"valence_offset_eV": "The film's valence edge less the substrate's.", "conduction_offset_eV": "The film's conduction edge less the substrate's.", "work_of_separation_J_per_m2": "The energy to part the interface into two relaxed slabs, with the film still strained.", "shortest_distance_across_A": "The shortest distance between an atom of the substrate and one of the film.", "interface_dipole_eV": "How far joining raises the film's levels against the substrate's, from where a common vacuum level puts them.", "standard_errors": "Rough allowances for tied endings, a field in a slab, charge in r²SCAN's bands or a semimetal's gap on the k-mesh. They aren't statistical, and leave out the method's own error."}, "search": ["the learned potential PET-MAD, with D3's dispersion, relaxed 32 placings, and has a work of separation of 1.63 J/m² for this one", "Ca₂ZnN₂ ends, before relaxing and in one cell of its face, in CaN, Zn at 2.0 Å", "In₂Ge₂O₇ ends, before relaxing and in one cell of its face, in InO₂, Ge₂O₃ at 1.7 Å"], "other_endings": [], "bonding": "shortest distance across 2.12 Å (In–N, the film's atom first); contacts within 1.17 times their covalent radii and 0.7 Å of both atoms' shortest: In–N 3.2 per nm² at 2.12–2.13 Å, O–Ca 7.9 per nm² at 2.25–2.53 Å", "structure": {"cell_A": [[3.563, 3.563, 0.0], [-10.69, 7.127, 0.0], [0.0, 0.0, 60.48]], "symbols": "Ca N Zn N Ca Ca N Zn N Ca Ca N Zn N Ca Ca N Zn N Ca Ca N Zn N Ca Ca N Zn N Ca Ca N Zn N Ca Ca N Zn N Ca Ca N Zn N Ca Ca N Zn N Ca Ca N Zn N Ca Ca N Zn N Ca Ca N Zn N Ca Ca N Zn N Ca Ca N Zn N Ca Ca N Zn N Ca Ca N Zn N Ca Ca N Zn N Ca Ca N Zn N Ca Ca N Zn N Ca In O O Ge Ge O O O O O In In O O Ge Ge O O O O O In In O O Ge Ge O O O O O In In O O Ge Ge O O O O O In In O O Ge Ge O O O O O In In O O Ge Ge O O O O O In In O O Ge Ge O O O O O In In O O Ge Ge O O O O O In In O O Ge Ge O O O O O In In O O Ge Ge O O O O O In", "substrate_atoms": 100, "positions_from_the_learned_potential_A": [[-7.13, 7.13, 7.27], [-5.35, 8.91, 7.51], [-5.34, 8.91, 9.34], [-5.34, 8.91, 11.16], [-7.13, 7.13, 11.36], [-5.34, 8.91, 13.53], [-7.13, 7.13, 13.74], [-7.13, 7.13, 15.57], [-7.13, 7.13, 17.4], [-5.34, 8.91, 17.61], [-7.13, 7.13, 19.8], [-5.34, 8.91, 20.01], [-5.34, 8.91, 21.83], [-5.34, 8.91, 23.66], [-7.13, 7.13, 23.87], [-5.34, 8.9, 26.12], [-7.12, 7.13, 26.16], [-7.13, 7.09, 27.99], [-7.17, 7.06, 29.77], [-5.48, 8.87, 30.45], [-3.56, 3.56, 7.27], [-1.78, 5.35, 7.51], [-1.78, 5.35, 9.34], [-1.78, 5.34, 11.16], [-3.56, 3.56, 11.36], [-1.78, 5.34, 13.53], [-3.56, 3.56, 13.74], [-3.56, 3.56, 15.57], [-3.56, 3.56, 17.4], [-1.78, 5.34, 17.61], [-3.56, 3.56, 19.8], [-1.78, 5.34, 20.01], [-1.78, 5.34, 21.83], [-1.78, 5.34, 23.66], [-3.56, 3.56, 23.87], [-1.77, 5.35, 26.05], [-3.57, 3.58, 26.1], [-3.53, 3.58, 27.89], [-3.47, 3.58, 29.66], [-1.63, 4.99, 30.55], [-3.56, 7.13, 7.27], [-5.35, 5.35, 7.51], [-5.34, 5.35, 9.34], [-5.34, 5.34, 11.16], [-3.56, 7.13, 11.36], [-5.34, 5.34, 13.53], [-3.56, 7.13, 13.74], [-3.56, 7.13, 15.57], [-3.56, 7.13, 17.4], [-5.34, 5.34, 17.61], [-3.56, 7.13, 19.8], [-5.34, 5.34, 20.01], [-5.34, 5.34, 21.83], [-5.34, 5.34, 23.66], [-3.56, 7.13, 23.87], [-5.33, 5.37, 26.08], [-3.54, 7.15, 26.51], [-3.36, 7.22, 28.33], [-3.3, 7.13, 30.19], [-4.99, 5.36, 30.14], [0.0, 0.0, 7.27], [1.78, 1.78, 7.51], [1.78, 1.78, 9.34], [-8.91, 8.91, 11.16], [-7.13, 10.69, 11.36], [1.78, 1.78, 13.53], [3.56, 3.56, 13.74], [3.56, 3.56, 15.57], [-10.69, 7.13, 17.4], [1.78, 1.78, 17.61], [3.56, 3.56, 19.8], [1.78, 1.78, 20.01], [1.78, 1.78, 21.83], [1.78, 1.78, 23.66], [0.0, 0.0, 23.87], [-8.91, 8.88, 26.09], [3.55, 3.56, 26.48], [3.39, 3.53, 28.3], [3.31, 3.41, 30.16], [-9.01, 8.69, 30.22], [0.0, 3.56, 7.27], [-1.78, 1.78, 7.51], [-1.78, 1.78, 9.34], [-1.78, 1.78, 11.16], [0.0, 3.56, 11.36], [-1.78, 1.78, 13.53], [-0.0, 3.56, 13.74], [0.0, 3.56, 15.57], [0.0, 3.56, 17.4], [-1.78, 1.78, 17.61], [0.0, 3.56, 19.8], [-1.78, 1.78, 20.01], [-1.78, 1.78, 21.83], [-1.78, 1.78, 23.66], [0.0, 3.56, 23.87], [-1.81, 1.77, 26.02], [0.0, 3.58, 26.14], [-0.11, 3.4, 27.93], [-0.17, 3.19, 29.69], [-2.14, 1.71, 29.95], [-2.89, 7.84, 52.98], [-4.46, 4.29, 53.21], [-4.88, 7.82, 53.16], [-5.74, 7.38, 51.69], [-3.64, 4.72, 51.69], [-2.05, 4.1, 52.08], [-5.89, 5.63, 51.41], [-3.21, 6.42, 51.43], [-5.06, 8.08, 50.22], [-4.23, 4.01, 50.18], [-2.86, 7.81, 49.82], [-0.19, 6.03, 48.83], [-6.97, 5.83, 48.57], [-2.33, 6.23, 48.55], [-3.01, 5.51, 47.1], [-6.3, 6.55, 47.1], [-4.66, 6.0, 47.1], [-3.21, 3.75, 47.1], [-6.05, 8.3, 47.1], [-2.34, 6.2, 45.63], [-6.95, 5.86, 45.62], [-0.19, 6.03, 45.4], [-2.86, 7.81, 44.35], [-4.28, 4.07, 44.13], [-5.01, 7.99, 44.12], [-5.68, 7.29, 42.64], [-3.62, 4.77, 42.64], [-1.99, 4.22, 42.64], [-5.88, 5.53, 42.64], [-3.38, 6.52, 42.64], [-5.01, 7.99, 41.17], [-4.28, 4.08, 41.16], [-2.86, 7.81, 40.94], [-0.19, 6.03, 39.89], [-6.95, 5.86, 39.67], [-2.34, 6.21, 39.66], [-3.01, 5.51, 38.18], [-6.3, 6.55, 38.18], [-4.66, 6.0, 38.18], [-3.21, 3.75, 38.18], [-6.05, 8.3, 38.18], [-2.3, 6.19, 36.71], [-6.94, 5.87, 36.7], [-0.18, 6.01, 36.49], [-6.35, 4.24, 35.49], [-4.14, 3.95, 35.03], [-4.92, 7.78, 35.39], [-5.77, 7.27, 33.95], [-3.45, 4.64, 33.57], [-7.15, 8.25, 34.33], [-6.32, 5.6, 33.83], [-3.26, 6.37, 33.85], [-5.18, 7.85, 32.41], [-4.49, 4.39, 32.18], [-3.07, 7.68, 32.24], [2.46, 4.28, 52.98], [-9.8, 7.85, 53.21], [0.47, 4.26, 53.16], [-0.39, 3.81, 51.69], [-8.98, 8.28, 51.69], [-7.4, 7.67, 52.08], [-0.54, 2.06, 51.41], [2.13, 2.86, 51.43], [0.29, 4.52, 50.22], [-9.58, 7.57, 50.18], [2.49, 4.25, 49.82], [-5.54, 9.6, 48.83], [-1.62, 2.27, 48.57], [-7.67, 9.79, 48.55], [-8.36, 9.07, 47.1], [-0.95, 2.98, 47.1], [0.68, 2.44, 47.1], [-8.55, 7.32, 47.1], [-0.71, 4.74, 47.1], [-7.68, 9.77, 45.63], [-1.61, 2.29, 45.62], [-5.54, 9.59, 45.4], [2.48, 4.25, 44.35], [-9.62, 7.64, 44.13], [0.33, 4.42, 44.12], [-0.34, 3.73, 42.64], [-8.97, 8.33, 42.64], [-7.33, 7.79, 42.64], [-0.53, 1.97, 42.64], [1.97, 2.96, 42.64], [0.33, 4.42, 41.17], [-9.63, 7.64, 41.16], [2.48, 4.25, 40.94], [-5.54, 9.59, 39.89], [-1.61, 2.29, 39.67], [-7.69, 9.77, 39.66], [-8.36, 9.07, 38.18], [-0.95, 2.98, 38.18], [0.68, 2.44, 38.18], [-8.55, 7.32, 38.18], [-0.71, 4.74, 38.18], [-7.7, 9.82, 36.72], [-1.61, 2.35, 36.66], [-5.55, 9.53, 36.49], [-1.07, 0.76, 35.45], [-9.64, 7.62, 35.24], [0.29, 4.53, 35.03], [-0.13, 3.83, 33.46], [-8.81, 8.38, 33.9], [-1.82, 4.28, 32.92], [-0.44, 2.07, 33.65], [1.98, 3.04, 33.77], [0.71, 4.56, 32.08], [-9.2, 7.71, 32.33], [-0.66, 0.51, 32.16]], "relaxed_positions_A": [[-7.13, 7.13, 7.27], [-5.35, 8.91, 7.51], [-5.34, 8.91, 9.34], [-5.34, 8.91, 11.16], [-7.13, 7.13, 11.36], [-5.34, 8.91, 13.53], [-7.13, 7.13, 13.74], [-7.13, 7.13, 15.57], [-7.13, 7.13, 17.4], [-5.34, 8.91, 17.61], [-7.13, 7.13, 19.8], [-5.34, 8.91, 20.01], [-5.34, 8.91, 21.83], [-5.34, 8.91, 23.66], [-7.13, 7.13, 23.87], [-5.34, 8.9, 26.12], [-7.13, 7.12, 26.18], [-7.12, 7.06, 28.01], [-7.14, 7.02, 29.8], [-5.48, 8.83, 30.42], [-3.56, 3.56, 7.27], [-1.78, 5.35, 7.51], [-1.78, 5.35, 9.34], [-1.78, 5.34, 11.16], [-3.56, 3.56, 11.36], [-1.78, 5.34, 13.53], [-3.56, 3.56, 13.74], [-3.56, 3.56, 15.57], [-3.56, 3.56, 17.4], [-1.78, 5.34, 17.61], [-3.56, 3.56, 19.8], [-1.78, 5.34, 20.01], [-1.78, 5.34, 21.83], [-1.78, 5.34, 23.66], [-3.56, 3.56, 23.87], [-1.77, 5.34, 26.05], [-3.57, 3.57, 26.12], [-3.54, 3.56, 27.91], [-3.5, 3.54, 29.69], [-1.64, 5.0, 30.51], [-3.56, 7.13, 7.27], [-5.35, 5.35, 7.51], [-5.34, 5.35, 9.34], [-5.34, 5.34, 11.16], [-3.56, 7.13, 11.36], [-5.34, 5.34, 13.53], [-3.56, 7.13, 13.74], [-3.56, 7.13, 15.57], [-3.56, 7.13, 17.4], [-5.34, 5.34, 17.61], [-3.56, 7.13, 19.8], [-5.34, 5.34, 20.01], [-5.34, 5.34, 21.83], [-5.34, 5.34, 23.66], [-3.56, 7.13, 23.87], [-5.33, 5.36, 26.08], [-3.54, 7.14, 26.52], [-3.37, 7.22, 28.34], [-3.33, 7.08, 30.22], [-4.99, 5.32, 30.13], [0.0, 0.0, 7.27], [1.78, 1.78, 7.51], [1.78, 1.78, 9.34], [-8.91, 8.91, 11.16], [-7.13, 10.69, 11.36], [1.78, 1.78, 13.53], [3.56, 3.56, 13.74], [3.56, 3.56, 15.57], [-10.69, 7.13, 17.4], [1.78, 1.78, 17.61], [3.56, 3.56, 19.8], [1.78, 1.78, 20.01], [1.78, 1.78, 21.83], [1.78, 1.78, 23.66], [0.0, 0.0, 23.87], [-8.91, 8.88, 26.09], [3.55, 3.54, 26.49], [3.4, 3.53, 28.31], [3.35, 3.37, 30.2], [-8.98, 8.68, 30.23], [0.0, 3.56, 7.27], [-1.78, 1.78, 7.51], [-1.78, 1.78, 9.34], [-1.78, 1.78, 11.16], [0.0, 3.56, 11.36], [-1.78, 1.78, 13.53], [0.0, 3.56, 13.74], [0.0, 3.56, 15.57], [0.0, 3.56, 17.4], [-1.78, 1.78, 17.61], [0.0, 3.56, 19.8], [-1.78, 1.78, 20.01], [-1.78, 1.78, 21.83], [-1.78, 1.78, 23.66], [0.0, 3.56, 23.87], [-1.82, 1.77, 26.02], [-0.0, 3.56, 26.17], [-0.1, 3.37, 27.97], [-0.13, 3.19, 29.75], [-2.14, 1.71, 29.96], [-2.89, 7.86, 52.99], [-4.46, 4.31, 53.21], [-4.88, 7.84, 53.17], [-5.74, 7.4, 51.7], [-3.64, 4.74, 51.7], [-2.06, 4.13, 52.09], [-5.89, 5.65, 51.42], [-3.22, 6.45, 51.44], [-5.06, 8.1, 50.23], [-4.24, 4.04, 50.19], [-2.86, 7.83, 49.83], [-0.2, 6.06, 48.83], [-6.97, 5.86, 48.57], [-2.33, 6.25, 48.56], [-3.02, 5.54, 47.11], [-6.3, 6.57, 47.11], [-4.66, 6.03, 47.11], [-3.21, 3.78, 47.11], [-6.06, 8.32, 47.11], [-2.34, 6.23, 45.63], [-6.96, 5.88, 45.63], [-0.2, 6.05, 45.41], [-2.87, 7.83, 44.36], [-4.28, 4.1, 44.14], [-5.02, 8.01, 44.13], [-5.69, 7.32, 42.65], [-3.63, 4.79, 42.65], [-1.99, 4.25, 42.65], [-5.88, 5.56, 42.65], [-3.38, 6.54, 42.65], [-5.02, 8.01, 41.17], [-4.29, 4.1, 41.17], [-2.87, 7.83, 40.95], [-0.2, 6.05, 39.9], [-6.96, 5.88, 39.68], [-2.35, 6.23, 39.67], [-3.02, 5.54, 38.19], [-6.3, 6.57, 38.19], [-4.66, 6.03, 38.19], [-3.21, 3.78, 38.19], [-6.06, 8.32, 38.19], [-2.3, 6.23, 36.73], [-6.95, 5.86, 36.73], [-0.19, 6.03, 36.48], [-6.35, 4.26, 35.48], [-4.13, 4.0, 35.05], [-4.91, 7.78, 35.43], [-5.79, 7.29, 33.98], [-3.46, 4.67, 33.57], [-7.16, 8.23, 34.46], [-6.31, 5.62, 33.84], [-3.25, 6.39, 33.85], [-5.2, 7.93, 32.47], [-4.51, 4.41, 32.21], [-3.1, 7.71, 32.23], [2.45, 4.3, 52.99], [-9.81, 7.87, 53.21], [0.46, 4.28, 53.17], [-0.4, 3.84, 51.7], [-8.99, 8.31, 51.7], [-7.4, 7.69, 52.09], [-0.55, 2.09, 51.42], [2.13, 2.88, 51.44], [0.28, 4.54, 50.23], [-9.58, 7.6, 50.19], [2.48, 4.27, 49.83], [-5.54, 9.62, 48.83], [-1.63, 2.3, 48.57], [-7.68, 9.81, 48.56], [-8.36, 9.1, 47.11], [-0.96, 3.01, 47.11], [0.68, 2.46, 47.11], [-8.56, 7.34, 47.11], [-0.71, 4.76, 47.11], [-7.69, 9.79, 45.63], [-1.61, 2.32, 45.63], [-5.54, 9.61, 45.41], [2.48, 4.27, 44.36], [-9.63, 7.66, 44.14], [0.33, 4.45, 44.13], [-0.34, 3.75, 42.65], [-8.97, 8.35, 42.65], [-7.34, 7.81, 42.65], [-0.54, 2.0, 42.65], [1.96, 2.98, 42.65], [0.33, 4.45, 41.17], [-9.63, 7.66, 41.17], [2.48, 4.27, 40.95], [-5.54, 9.62, 39.9], [-1.61, 2.32, 39.68], [-7.69, 9.79, 39.67], [-8.36, 9.1, 38.19], [-0.96, 3.01, 38.19], [0.68, 2.46, 38.19], [-8.56, 7.34, 38.19], [-0.71, 4.76, 38.19], [-7.7, 9.88, 36.76], [-1.62, 2.36, 36.69], [-5.56, 9.54, 36.47], [-1.06, 0.79, 35.44], [-9.64, 7.67, 35.28], [0.28, 4.54, 35.05], [-0.14, 3.87, 33.46], [-8.8, 8.43, 33.94], [-1.83, 4.3, 32.93], [-0.4, 2.11, 33.66], [2.05, 3.07, 33.78], [0.73, 4.61, 32.12], [-9.16, 7.76, 32.37], [-0.62, 0.53, 32.16]], "largest_force_eV_per_A": 0.016}, "notes_on_the_results": {"warnings": ["In r²SCAN's narrower gaps the two crystals' bands overlap, so charge that passes between them may make the offsets too small."]}, "run_times": ["structure search with the learned potential PET-MAD and D3 (210 atoms): 490 s on 16 vCPUs (AMD EPYC).", "r²SCAN+rVV10 potentials and edges of a bulk crystal in our DFT code, 2 runs (5 to 11 atoms): 6 to 7 s each on 16 vCPUs (AMD EPYC, Intel Xeon).", "HSE06 band edges of a bulk crystal in our DFT code, 2 runs (5 to 11 atoms): 6 to 14 s each on 16 vCPUs (AMD EPYC, Intel Xeon).", "r²SCAN+rVV10 relaxation of a slab in our DFT code, 3 runs (100 to 210 atoms): 189 to 1,334 s each on 16 vCPUs (Intel Xeon).", "r²SCAN+rVV10 single point of a slab in our DFT code, 3 runs (100 to 210 atoms): 101 to 532 s each on 16 vCPUs (Intel Xeon)."]}